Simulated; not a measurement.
{"film": "amorphous Ga–Zn oxide (Ga:Zn = 1:2)", "defect": "one added F", "series": "Added F atoms in amorphous Ga–Zn oxide (Ga:Zn = 1:2), from site to site", "method": "Plane-wave PAW DFT in our DFT code, at the one k-point (¼, ¼, ¼) and at the film's own fixed lattice. r²SCAN found the structures, with the middle of a smooth cutoff at 330 eV in the searches and then at 540 eV. HSE06, DD-PBE0 and HISS are single points at those structures, at 510 eV. DD-PBE0 has 1/ε∞ = 0.302 of exact exchange, by the film's calculated ε∞, and HISS is a double range-separated hybrid. An even number of electrons was relaxed without spin, and then tested for a lower magnetic state in r²SCAN, but not in the hybrids. \"HSE06, relaxed\" is no single point, but has each structure converged again in HSE06. At each charge DFT relaxed starting structures about the site. Where a first round of those gave a form of the wanted sort, with an even number of electrons, a learned potential proposed more. The lowest form of that sort was taken, which needn't be the lowest in the cell. Where hops were searched, it then settled, step by step, into any lower minimum that it reaches with its charge kept, either over less than 0.2 eV or, if that minimum is no hop away, by a way no higher than its lowest hop. The film wasn't annealed about it. Only the ion F⁻ was searched, between the film's atoms or in the place of an O that it pushes out. The first starts lay within about 3.5 Å of the chosen O, and were followed wherever they relaxed to. A hop moves the defect by over 1.5 Å, or changes which anions are bonded to each other. It keeps its charge all the way, and in r²SCAN has a barrier back of at least 0.15 eV. Ways on which the charge leaves for a band weren't aimed at, and don't count. A move of under 2.5 Å counts only if the ion both loses a metal and gains one. Changing places with an O was hardly searched. A hop may only cross the void that it's in, and leaving that can take several times as much, so the lowest doesn't show how mobile it is. A hop's barrier is r²SCAN's highest saddle over the start, with no zero-point energy or correction for images. Where it has several, those within 0.1 eV of that one were tested too, and some lower ones, as where its prefactor is large. Its rate adds the waiting time over any of them that lengthens the wait by a quarter or more in some method. An untested one may still be the slowest. A rate is along that one way, and counts no time in any minimum but the start. A hop's end may fall further. A single hop may be undone, so these aren't the activation energies of diffusion. Climbing-image nudged elastic bands (NEBs) ran towards the likeliest neighbouring minima. A saddle was sought at each hump, and any that converged was relaxed down both sides, until saddles, or NEBs with no hump, joined the two ends, or a few rounds had run. The lowest hops found are given, with each sort of end in turn. Rates are from harmonic transition-state theory with quantum modes and no thermal expansion, times Skodje and Truhlar's tunnelling factor for a parabolic barrier. A prefactor is one saddle's rate divided by exp(−barrier/kT), so it includes the zero-point energy, which the barrier leaves out. Every method's rate has r²SCAN's prefactor, in which any other mode within 15 cm⁻¹ of zero counts as 15. The modes are the whole cell's, at the lower cutoff. Structures and charges are r²SCAN's. A way that was still unjoined after a few rounds of NEBs was dropped, unless those put it under every joined hop, in which case more were run. In, Ga and Zn count as bonded to O, F or N within 2.65, 2.35 and 2.5 Å, and to Cl within 0.35 more. Two anions are bonded within 2.1 Å, or 2.3 with Cl. A metal's count of O leaves out an added O₂. Its bond to O is broken or made if it passes that length by 0.15 Å on both sides.", "film's_making": "The film is modelled by 7 cubic, periodic and stoichiometric cells of 156 atoms, with no surface and no hydrogen of their own. A learned potential cooled each from a melt, at 30 K/ps from 1,900 to 700 K, at no pressure. Most compositions were cooled more slowly, but those like this one then tend to crystallise. 1 more of this film's cells was dropped for beginning to crystallise. r²SCAN relaxed the cells to zero pressure, though a cube keeps a shear stress of about 1 GPa, and aged them: it put a vacancy (neutral, and +2) or a proton at each O, or a hydride beside each metal atom, relaxed, undid that and relaxed again, and kept any form that was over 0.04 eV lower with no O–O or metal–metal bond. A wider search can still find lower ones. A sputtered or ALD film isn't made so, and its structure may differ.", "known_errors": "At 14 sites of seven such defects in two compositions, r²SCAN's search was repeated with about twice the starts and paths. Two, of F and Cl in an O's place, found lower starts and hadn't ended. Of the others' 14 lowest barriers, eight stayed within 0.05 eV, and six fell, by 3 to 23%, so a lower hop is often missed. Converged again in cells four times as large, in r²SCAN at the lower cutoff, 13 barriers moved by 0.06 eV (root mean square; 4% of their mean), and one of them by about 20%. Another, which moves 26 atoms, didn't converge there. At the same structures, 94 r²SCAN barriers, none of them O₂'s, differed in VASP by 0.05 eV (root mean square; 4% of their mean), and the oxide ion's by 9%. Against the RPA at the same structures, 131 barriers of F, Cl, N₂ and the oxide ion differed by 8% in r²SCAN, 4% in HSE06, 5% in DD-PBE0 and 14% in HISS (root mean squares, over their mean of 1.3 eV). These defects' prefactors weren't tested, and nor was the harmonic approximation.", "lab_check": "We know of no measured barrier or rate that is surely this defect's, so these values are unchecked.", "cell": {"atoms": "Ga24 Zn48 O84", "side_Å": 12.56, "film's_density_g/cm³": 5.14}, "site": "cell 1, site 123, an O that was chosen at random, apart from its cell's others", "charges": [{"charge": "−1", "start": {"it_is": "a fluoride ion", "its_anions": [{"atom": "F", "its_metals_(and_how_many_O_each_has)": "Zn at 2.04 Å (4 O), Zn at 2.07 Å (4 O), Zn at 2.23 Å (4 O)", "Bader_charge_e": -0.79}]}, "search": "21 relaxations at neighbouring places, 24 NEBs and 20 saddles, some of which may be the same", "hops": [{"hop": "F moves to another place", "its_move_Å": 3.5, "its_metals": {"kept": "Zn", "lost": "Zn2", "gained": "Zn"}, "saddles_on_the_way": 1, "film's_change": {"furthest_move": "F by 3.50 Å", "move_over_0.5_Å": "1 F, 3 Zn and 1 O", "bonds_broken": "2 Zn–O", "bonds_made": "2 Zn–O"}, "saddle": {"its_unstable_mode_moves_most": "F", "its_anions": [{"atom": "F", "its_metals_(and_how_many_O_each_has)": "Zn at 1.96 Å (4 O), Zn at 2.17 Å (4 O)", "Bader_charge_e": -0.79}], "atoms_within_3.5_Å_of_the_moving_F_xyz": "F 0.00 0.00 0.00; Zn 0.06 -1.92 -0.38; Zn -0.16 -0.43 2.12; O -1.34 -1.74 1.27; Zn -2.29 -0.34 -1.49; O 1.21 0.80 2.53; O -1.24 -1.82 -1.93; O 1.36 2.62 0.19; O 1.47 -2.11 -1.78; Zn 2.78 1.52 0.35; O 3.17 -0.32 0.30; Zn 0.63 2.56 1.90; Zn -2.88 -0.60 1.68; O -1.84 0.47 2.86; O -3.44 0.29 -0.06", "imaginary_wavenumber_cm⁻¹": 70}, "end": {"it_is": "a fluoride ion", "its_anions": [{"atom": "F", "its_metals_(and_how_many_O_each_has)": "Zn at 1.98 Å (3 O), Zn at 2.02 Å (3 O)", "Bader_charge_e": -0.78}]}, "end_over_the_start_eV": {"r²SCAN": 0.27, "HSE06": 0.18, "DD-PBE0": 0.19, "HISS": 0.14, "HSE06, relaxed": 0.18}, "barrier_eV": {"r²SCAN": 0.53, "HSE06": 0.49, "DD-PBE0": 0.51, "HISS": 0.52, "HSE06, relaxed": 0.48}, "barrier's_range_across_methods": {"eV": 0.05, "percent_of_their_mean": 9}, "zero-point_change_eV": -0.02, "rates": {"100 °C": {"prefactor_THz": 22.0, "log10_of_the_rate_per_second": {"r²SCAN": 6.2, "HSE06": 6.8, "DD-PBE0": 6.4, "HISS": 6.4, "HSE06, relaxed": 6.8}, "range_in_decades": 0.6}, "250 °C": {"prefactor_THz": 21.0, "log10_of_the_rate_per_second": {"r²SCAN": 8.2, "HSE06": 8.7, "DD-PBE0": 8.4, "HISS": 8.4, "HSE06, relaxed": 8.7}, "range_in_decades": 0.4}, "400 °C": {"prefactor_THz": 21.0, "log10_of_the_rate_per_second": {"r²SCAN": 9.4, "HSE06": 9.7, "DD-PBE0": 9.5, "HISS": 9.5, "HSE06, relaxed": 9.7}, "range_in_decades": 0.3}}}, {"hop": "F moves to another place", "its_move_Å": 4.35, "its_metals": {"kept": "Zn", "lost": "Zn2", "gained": "GaZn"}, "saddles_on_the_way": 1, "film's_change": {"furthest_move": "F by 4.35 Å", "move_over_0.5_Å": "1 F, 1 O and 1 Zn", "bonds_broken": "2 Zn–O", "bonds_made": "3 Zn–O"}, "saddle": {"its_unstable_mode_moves_most": "F", "its_anions": [{"atom": "F", "its_metals_(and_how_many_O_each_has)": "Zn at 1.99 Å (3 O), Ga at 2.02 Å (4 O), Zn at 2.05 Å (4 O)", "Bader_charge_e": -0.81}], "atoms_within_3.5_Å_of_the_moving_F_xyz": "F 0.00 0.00 0.00; Zn 1.02 1.70 -0.18; Ga -0.21 -0.12 2.01; Zn -0.18 -0.34 -2.01; O 0.20 -2.09 -1.03; O 0.23 1.74 1.63; O -1.83 -0.95 1.41; O -0.13 1.76 -1.81; O 1.34 -1.12 1.93; Zn 1.79 -2.05 0.20; Zn -1.30 -2.44 0.20; O 2.58 1.38 -1.30; Zn -1.76 2.66 -1.42", "imaginary_wavenumber_cm⁻¹": 90}, "end": {"it_is": "a fluoride ion", "its_anions": [{"atom": "F", "its_metals_(and_how_many_O_each_has)": "Ga at 2.04 Å (4 O), Zn at 2.16 Å (4 O), Zn at 2.40 Å (4 O)", "Bader_charge_e": -0.81}]}, "end_over_the_start_eV": {"r²SCAN": 1.24, "HSE06": 1.32, "DD-PBE0": 1.36, "HISS": 1.48, "HSE06, relaxed": 1.31}, "barrier_eV": {"r²SCAN": 1.52, "HSE06": 1.56, "DD-PBE0": 1.56, "HISS": 1.6, "HSE06, relaxed": 1.56}, "barrier's_range_across_methods": {"eV": 0.07, "percent_of_their_mean": 5}, "zero-point_change_eV": 0.0, "rates": {"100 °C": {"prefactor_THz": 0.81, "log10_of_the_rate_per_second": {"r²SCAN": -8.7, "HSE06": -9.1, "DD-PBE0": -9.2, "HISS": -9.6, "HSE06, relaxed": -9.1}, "range_in_decades": 1.0}, "250 °C": {"prefactor_THz": 0.83, "log10_of_the_rate_per_second": {"r²SCAN": -2.8, "HSE06": -3.1, "DD-PBE0": -3.1, "HISS": -3.5, "HSE06, relaxed": -3.1}, "range_in_decades": 0.7}, "400 °C": {"prefactor_THz": 0.83, "log10_of_the_rate_per_second": {"r²SCAN": 0.5, "HSE06": 0.3, "DD-PBE0": 0.2, "HISS": 0.0, "HSE06, relaxed": 0.3}, "range_in_decades": 0.5}}}], "barriers_of_the_other_hops_that_were_found,_in_r²SCAN_at_the_lower_cutoff_eV": [1.59, 1.6, 1.79, 2.09, 2.14, 2.55]}], "note_on_the_runs": "A run of rough relaxations has up to four, with the time of all and the steps of the longest.", "run_times": ["rough r²SCAN relaxations of a search, in our DFT code, 6 runs (157 atoms): 219 to 887 s each on 4 vCPUs (Intel Xeon).", "rough r²SCAN bands, with their saddles and descents, in our DFT code, 24 runs (157 atoms): 216 to 3,753 s each on 4 vCPUs (AMD EPYC, AMD EPYC 9755, Intel Xeon).", "r²SCAN saddle search and single point, in our DFT code, 2 runs (157 atoms): 357 to 388 s each on 8 vCPUs (Intel Xeon).", "single points in HSE06, DD-PBE0, HISS, with the search for lower states, in our DFT code, 4 runs (157 atoms): 35 to 47 s each on one H100.", "HSE06 saddle search and single point, in our DFT code, 2 runs (157 atoms): 26 to 30 s each on one H100.", "r²SCAN relaxation and single point, in our DFT code, 2 runs (157 atoms): 286 to 493 s each on 8 vCPUs (Intel Xeon).", "HSE06 relaxation and single point, in our DFT code, 2 runs (157 atoms): 20 to 25 s each on one H100.", "the whole cell's rough r²SCAN force constants, by finite differences, in our DFT code, 3 runs (157 atoms): 183 to 193 s each on one H100."]}